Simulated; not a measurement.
{"formula": "YSiTe3", "space_group": "P-31m", "property": "Seebeck coefficient against doping and temperature", "of": {"carriers": "electrons"}, "method": {"name": "Boltzmann equation at a constant relaxation time, on r²SCAN's bands with spin–orbit coupling and without rVV10", "program": "The DFT code and BoltzTraP2 26.3.1", "known_error": "In our tests on 18 doped crystals with gaps under 1 eV in r²SCAN, it missed 76 measured coefficients by 24 μV/K in the median, and nine in ten by under 100."}, "notes": ["BoltzTraP2 interpolated the bands from 189 k-points that symmetry leaves distinct, and misses further points near the edges by about 1 meV.", "Each mass is that of one parabolic band with as many electrons and the same conductivity or Seebeck coefficient. Those are of the electrons alone, and count the undoped crystal's own among them.", "While one sign of carrier conducts, the coefficient depends on how the relaxation time changes with energy, and not on its length. The second set of values has scattering in proportion to the density of states, which in doped crystals missed measurements by more, nearly always falling short, and sometimes had the wrong sign.", "The highest power factor is sought among the dopings of 10¹⁷ to 10²¹ per cm³ that give the coefficient the carriers' own sign, and leave the Fermi level within 0.5 eV of the gap.", "Doping only moves the Fermi level in the static crystal's bands, which is crude at 10²¹ per cm³. Phonon drag and polarons are left out, and whether the crystal can be so doped or so heated isn't calculated.", "The remaining notes are on the crystal's structure and ground state.", "Without spin–orbit coupling, a narrow gap in r²SCAN+rVV10 of a compound of Sb, Te, Hg or Tl can be too wide as well as too narrow.", "With spin–orbit coupling a gap in r²SCAN+rVV10 is usually too narrow, so it needn't be nearer the real one than the gap without."], "caution": "Some of these results are doubtful; see the notes after them.", "structure": {"cell": {"a": 7.253, "c": 7.291}, "sites": [["Y", "2c", "1/3", "2/3", 0], ["Si", "2e", 0, 0, 0.1581], ["Te", "6k", 0.3307, 0, 0.2649]], "relaxed_in": "r²SCAN+rVV10", "starting_structure": "a guess, made by putting other elements into another crystal's structure, and relaxing or resizing it with learned potentials"}, "values": {"net_doping_per_cm3": [1e+18, 1e+19, 1e+20, 1e+21], "seebeck_coefficient_microvolt_per_K": {"300 K": [-496, -301, -134, -32], "600 K": [-598, -401, -213, -63], "900 K": [-442, -450, -260, -88]}, "seebeck_coefficient_with_scattering_by_density_of_states_microvolt_per_K": {"300 K": [-429, -236, -76, -10], "600 K": [-529, -332, -151, -39], "900 K": [-425, -391, -205, -73]}, "seebeck_coefficient_by_axis_microvolt_per_K": {"a": {"300 K": [-498, -303, -136, -33], "600 K": [-601, -404, -216, -64], "900 K": [-498, -453, -262, -89]}, "c": {"300 K": [-466, -270, -91, 14], "600 K": [-534, -338, -144, 17], "900 K": [265, -344, -179, 8]}}, "conductivity_over_relaxation_time_1e18_per_ohm_m_s": {"300 K": [0.057, 0.56, 5.2, 37], "600 K": [0.049, 0.49, 4.7, 35], "900 K": [0.064, 0.44, 4.2, 33]}, "conductivity_over_relaxation_time_by_axis_1e18_per_ohm_m_s": {"a": {"300 K": [0.079, 0.79, 7.5, 55], "600 K": [0.071, 0.7, 6.8, 52], "900 K": [0.09, 0.63, 6.1, 49]}, "c": {"300 K": [0.011, 0.11, 0.83, 1.2], "600 K": [0.0068, 0.067, 0.54, 1.2], "900 K": [0.014, 0.044, 0.37, 1.1]}}, "undoped_seebeck_coefficient_microvolt_per_K": {"600 K": -124, "900 K": -116}, "undoped_seebeck_coefficient_with_scattering_by_density_of_states_microvolt_per_K": {"600 K": -164, "900 K": -166}, "undoped_seebeck_coefficient_by_axis_microvolt_per_K": {"a": {"600 K": -276, "900 K": -240}, "c": {"600 K": 676, "900 K": 564}}, "undoped_conductivity_over_relaxation_time_1e18_per_ohm_m_s": {"600 K": 0.0013, "900 K": 0.044}, "undoped_conductivity_over_relaxation_time_by_axis_1e18_per_ohm_m_s": {"a": {"600 K": 0.0017, "900 K": 0.056}, "c": {"600 K": 0.00064, "900 K": 0.021}}, "undoped_carriers_of_each_sign_per_cm3": {"600 K": 1.5e+16, "900 K": 6e+17}, "fermi_level_above_the_conduction_band_bottom_eV": {"300 K": [-0.08, -0.02, 0.07, 0.27], "600 K": [-0.23, -0.11, 0.03, 0.26], "900 K": [-0.38, -0.22, -0.03, 0.25]}, "conductivity_mass_in_electron_masses": {"300 K": [0.5, 0.5, 0.54, 0.76], "600 K": [0.57, 0.57, 0.6, 0.8], "900 K": [0.65, 0.65, 0.67, 0.85]}, "seebeck_mass_in_electron_masses": {"300 K": [1.0, 1.0, 1.1, 1.1], "600 K": [1.1, 1.1, 1.2, 1.1], "900 K": [1.1, 1.1, 1.1, 1.0]}, "highest_power_factor_over_relaxation_time_1e10_W_per_m_K2_s": {"300 K": 9.6, "600 K": 24, "900 K": 36}, "doping_at_that_power_factor_per_cm3": {"300 K": 2e+20, "600 K": 2e+20, "900 K": 3e+20}, "seebeck_coefficient_at_that_power_factor_microvolt_per_K": {"300 K": -109, "600 K": -150, "900 K": -166}, "gap_of_these_bands_eV": 0.89}, "ground_state": {"method": "r²SCAN+rVV10", "program": "dft", "energy_above_hull_meV_per_atom": 7, "magnetic_order": "none"}, "notes_on_the_results": {"notes": ["The undoped crystal's own electrons and holes change the coefficient by 10 μV/K or more up to 10¹⁸ per cm³ at 900 K, and the second set's often at heavier doping and lower temperature too. Those values hang on the gap, and on giving electrons and holes the same relaxation time. r²SCAN usually makes a gap too narrow. HSE06 gives these bands a gap of 1.21 eV.", "The bands have a gap of 0.89 eV, against a gap of 1.14 eV without spin–orbit coupling.", "Within 0.3 eV of their bottom, the conduction bands have minima at a point near k = (0.67, −0.33, 0.06) (2 valleys). Here k is in the reciprocal axes of the conventional cell. Valleys with a barrier of under 15 meV between them count as one.", "The undoped values hang on the gap, and the coefficient above all on the assumption that electrons and holes have the same relaxation time. At 600 K they hold only for a perfect crystal, since a real one's defects can outnumber so few carriers. At 300 K the gap is too wide for the sums to give them.", "The values without an axis are for grains of all orientations side by side. It can conduct under 5% as well along c as it does at best, so the coefficient there is of little use, and a few carriers of the other sign can set it.", "The remaining notes are on the crystal's structure and ground state.", "The crystal lies 7 meV per atom above another structure of this formula, one from our own calculations in space group P-1."]}, "run_times": {"this_property": ["r²SCAN single point, 2 runs (10 atoms): 10 s (4×4×4 k-mesh) and 14 s (5×5×5 k-mesh) on 4 vCPUs (AMD EPYC).", "r²SCAN single point with band energies, 3 runs (10 atoms, 4×4×4 k-mesh): from 10 s (bands at 14 k-points) to 15 s (bands at 34 k-points) on 4 vCPUs (AMD EPYC), summing to 37 s.", "r²SCAN+SOC single point with band energies, 3 runs (10 atoms, 4×4×4 k-mesh): from 16 s (bands at 19 k-points) to 37 s (bands at 116 k-points) on 16 vCPUs (AMD EPYC), summing to 89 s.", "BoltzTraP2, band interpolation and Boltzmann transport (10 atoms, 9 bands, 189 irreducible k-points): 3 s on 4 vCPUs (Intel Xeon).", "BoltzTraP2, band interpolation and search for valleys (10 atoms, 9 bands, 189 irreducible k-points): 2 s on 4 vCPUs (Intel Xeon).", "Together these used 28 vCPU-minutes."]}}